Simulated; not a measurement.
{"material": "Free-standing 2D layers of AgInP₂Se₆", "method": "Plane-wave PAW r²SCAN+rVV10 in VASP.", "aim": "The response of its polar form to a vertical field.", "no_result": "The layer has no stable polar form with a known path of reversal.", "run_times": ["r²SCAN+rVV10 relaxation in VASP, 2 runs (10 atoms): 453 to 1,775 s each on 16 vCPUs (AMD EPYC).", "r²SCAN+rVV10 relaxation in VASP (10 atoms): 162 s on 8 vCPUs (AMD EPYC).", "PBEsol relaxation in VASP (10 atoms): 1,349 s on 8 vCPUs (AMD EPYC).", "LDA relaxation in VASP (10 atoms): 1,078 s on 8 vCPUs (AMD EPYC)."]}